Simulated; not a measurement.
{"formula": "Zr2AgGa3", "space_group": "Cm", "property": "Bader charges", "method": {"name": "r²SCAN, with Bader's analysis of the density", "program": "our DFT code", "known_error": "In our tests on over 100 crystals, our DFT code's and VASP's mean charges of an element differed by 0.01 e in the median, and by about 0.3 e at most, in perchlorates, where our DFT code's match a calculation with all the electrons."}, "notes": ["Sites are numbered by element in the order of the structure's list, and are given only where an element's atoms differ by 0.05 e or more.", "A Bader charge is not an oxidation state: in a salt it's usually smaller, and in an alloy it also counts how the atoms share the space.", "Our own script averages the atoms' charges, and gives any maximum of the density on a bond between two like atoms of a non-metal or metalloid to those atoms.", "Electrons between the atoms, as in an electride, count as an atom's unless the density has a maximum there."], "structure": {"cell": {"a": 10.052, "b": 4.187, "c": 6.661, "beta": 130.05}, "sites": [["Zr", "2a", 0, 0, 0], ["Zr", "2a", 0.0986, 0, 0.6079], ["Ag", "2a", 0.3839, 0, 0.2062], ["Ga", "2a", 0.3868, 0, 0.6144], ["Ga", "2a", 0.7055, 0, 0.4163], ["Ga", "2a", 0.7071, 0, -0.0057]], "relaxed_in": "r²SCAN", "starting_structure": "a guess, made by putting other elements into another crystal's structure, and relaxing or resizing it with learned potentials"}, "values": {"mean_charges_e": {"Zr": 1.38, "Ag": -0.88, "Ga": -0.62}, "charges_of_unlike_sites_e": {"Ga1": -0.73, "Ga2": -0.53, "Ga3": -0.61}, "mean_basin_volumes_Å3": {"Zr": 16.0, "Ag": 20.2, "Ga": 18.4}}, "ground_state": {"method": "r²SCAN", "program": "our DFT code", "energy_above_hull_meV_per_atom": 71, "magnetic_order": "none"}, "run_times": {"this_property": ["Our DFT code, r²SCAN single point with Bader charges (6 atoms, 864 k-points): 49 s on 4 vCPUs (AMD EPYC)."]}}